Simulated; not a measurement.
{"film": "amorphous In–Ga oxide (In:Ga = 1:5)", "defect": "one H in an oxygen vacancy", "series": "Single H atoms in oxygen vacancies in amorphous In–Ga oxide (In:Ga = 1:5), from site to site", "method": "Plane-wave PAW DFT in our DFT code, at the one k-point (¼, ¼, ¼) and at the film's own fixed lattice. r²SCAN found the structures, with the middle of a smooth cutoff at 330 eV in the searches and then at 540 eV. HSE06, DD-PBE0 and HISS are single points at those structures, at 510 eV. DD-PBE0 has 1/ε∞ = 0.298 of exact exchange, by the film's calculated ε∞, and HISS is a double range-separated hybrid. An even number of electrons was relaxed without spin, and then tested for a lower magnetic state in r²SCAN, but in the hybrids only at saddles with a narrow gap. \"HSE06, relaxed\" is no single point, but has each structure converged again in HSE06. At each charge DFT relaxed starting structures about the site, and for a full shell that stayed there a learned potential proposed more. The lowest form at the site was taken, which needn't be the lowest in the cell. Where hops were searched, it then settled, step by step, into any lower minimum that it reaches with its electrons kept, either over less than 0.2 eV or, if that minimum is no hop away, by a way no higher than its lowest hop. Values are for the settled form unless they say otherwise. Only forms with the H on metal were searched, and a hydroxyl beside trapped electrons may lie lower. Further electrons count as the defect's if a metal within 4.2 Å of the H has a good share of them, so their trap may be a new bond beside it. Some starts at −1 moved metals or an O by 1 to 3 Å to make room for one, and how fast such a form arises is unknown. The learned potential followed up only the first round of those starts, and only where that gave a new or lower form. A hop moves an O or H by over 1.5 Å to another site, or changes what an H is bonded to. It keeps any trapped electrons at every minimum and saddle on its way, and in r²SCAN has a barrier back of at least 0.15 eV. Its barrier is r²SCAN's highest saddle over the start, with no zero-point energy or correction for images. Where it has several, those within 0.1 eV of that one were tested too, and some lower ones, as where its prefactor is large. Its rate adds the waiting time over any of them that lengthens the wait by a quarter or more in some method. An untested one may still be the slowest. A rate is along that one way, and counts no time in any minimum but the start. A hop's end may fall further. A single hop may be undone, so these aren't the activation energies of diffusion. Climbing-image nudged elastic bands (NEBs) ran towards the likeliest neighbouring minima. A saddle was sought at each hump, and any that converged was relaxed down both sides, until saddles, or NEBs with no hump, joined the two ends, or a few rounds had run. The lowest hops found are given, with each sort of end in turn. Rates are from harmonic transition-state theory with quantum modes and no thermal expansion, times Skodje and Truhlar's tunnelling factor for a parabolic barrier. A prefactor is one saddle's rate divided by exp(−barrier/kT), so it includes the zero-point energy, which the barrier leaves out. Every method's rate has r²SCAN's prefactor, in which any other mode within 15 cm⁻¹ of zero counts as 15. The modes are the whole cell's, at the lower cutoff. Structures and charges are r²SCAN's. In, Ga and Zn count as bonded to O within 2.65, 2.35 and 2.5 Å, and to H within 2.45, 2.2 and 2.25. A bond to O is broken or made if it passes that by 0.15 Å on both sides. Coordinates are in Å from the O, the vacant site, the H or the middle of two H.", "film's_making": "The film is modelled by 8 cubic, periodic and stoichiometric cells of 180 atoms, with no surface and no hydrogen of their own. A learned potential cooled each from a melt, at 10 K/ps from 1,900 to 700 K, at no pressure. r²SCAN relaxed the cells to zero pressure, though a cube keeps a shear stress of about 1 GPa, and aged them: it put a vacancy (neutral, and +2) or a proton at each O, or a hydride beside each metal atom, relaxed, undid that and relaxed again, and kept any form that was over 0.04 eV lower with no O–O or metal–metal bond. A wider search can still find lower ones. A sputtered or ALD film isn't made so, and its structure may differ.", "known_errors": "At 34 sites r²SCAN's search was repeated with twice the effort and another seed. Of their 50 lowest barriers, 37 stayed within 0.05 eV. The rest moved by a median of 24%, and three several-fold, mostly as the defect began in another form. At the full cutoff and with opposite finite differences, 12 hops' r²SCAN prefactors moved by 0.08 of a decade (root mean square; 20%), but the harmonic approximation itself wasn't tested. Converged again in cells eight times as large, in r²SCAN at the lower cutoff, 61 barriers moved by 0.10 eV (root mean square; 12% of their mean), and most where the defect rearranges the film widely. Nine more had saddles whose filled level lay over r²SCAN's conduction edge or within 0.3 eV of it, and at least four of those ionised. Even with their electrons kept at the defect, the nine fell by 25% on average (17% in HSE06 at those structures), and two by over 75%. At the same structures, 31 r²SCAN barriers differed in VASP by 0.05 eV (root mean square; 6%). Against the RPA at the same structures, 36 barriers of defects with H were on average 12% lower in r²SCAN, and 7 to 8% in HSE06 and DD-PBE0, while HISS's scattered by 12%. For 24 of bare vacancies, the root mean square difference was 5% in HSE06 and DD-PBE0, 10% in r²SCAN and 14% in HISS.", "lab_check": "We found no measured barrier or rate that is known to be this defect's, so these values are unchecked. Models of films' anneals and transistors' drift that were built on like calculations have missed their tests against measurements.", "cell": {"atoms": "In12 Ga60 O108", "side_Å": 12.98, "film's_density_g/cm³": 5.5}, "site": "cell 2, site 125 (Ga3), an O that was chosen at random, apart from its cell's others", "charges": [{"charge": "+1", "start": {"vacant_O_site_in_the_perfect_film": {"its_metals_(and_how_many_O_each_has)": "Ga at 1.80 Å (4 O), Ga at 1.85 Å (5 O), Ga at 1.95 Å (5 O)", "Bader_charge_e": -1.32, "electron's_potential_energy_over_the_mean_at_O_eV": 0.1}, "hydrogen_is": "H on metal", "hydrogen": [{"nearest_O_Å": 2.431, "its_metals": "Ga at 1.63 Å (3 O), Ga at 1.75 Å (4 O)", "Bader_charge_e": -0.47}]}, "search": "36 relaxations at neighbouring places, 31 NEBs and 31 saddles", "hops": [{"hop": "from H on metal to a hydroxyl", "saddles_on_the_way": 1, "H_moves_Å": [3.59], "film's_change": {"furthest_move": "O by 0.82 Å", "move_over_0.5_Å": "1 O", "bonds_broken": "1 Ga–O"}, "saddle": {"its_unstable_mode_moves_most": "H", "hydrogen": [{"nearest_O_Å": 1.538, "its_metals": "Ga at 1.73 Å (3 O), Ga at 1.78 Å (3 O)", "Bader_charge_e": -0.16}], "atoms_within_3.5_Å_of_the_moving_H_xyz": "H 0.00 0.00 0.00; O -0.34 1.07 1.05; Ga 1.65 0.00 -0.53; Ga -0.57 -1.68 0.09; O -0.23 -1.52 1.93; O 1.73 1.81 -0.61; Ga -0.39 0.16 2.66; Ga 0.03 2.71 0.30; O -2.19 -1.43 -0.80; O 2.69 -0.82 0.74; O 2.47 -0.46 -2.15", "imaginary_wavenumber_cm⁻¹": 1053}, "end": {"hydrogen_is": "a hydroxyl", "hydrogen": [{"nearest_O_Å": 0.975, "next_O_Å": 2.15, "between_those_O_Å": 3.1, "nearest_O's_metals": "Ga at 1.93 Å (5 O), Ga at 1.96 Å (4 O)", "Bader_charge_e": 0.6}], "trapped_electrons": {"of_the_highest_filled_level": "Ga with 3 O has 20% (and gains 0.62 e), Ga with 3 O has 20% (and gains 0.62 e)", "closest_of_those_metals": "Ga–Ga at 2.45 Å, against 3.05 in the perfect film"}}, "end_over_the_start_eV": {"r²SCAN": -0.44, "HSE06": -0.5, "DD-PBE0": -0.48, "HISS": -0.43, "HSE06, relaxed": -0.5}, "barrier_eV": {"r²SCAN": 1.18, "HSE06": 1.23, "DD-PBE0": 1.26, "HISS": 1.34, "HSE06, relaxed": 1.22}, "barrier's_range_across_methods": {"eV": 0.16, "percent_of_their_mean": 13}, "zero-point_change_eV": -0.06, "rates": {"100 °C": {"prefactor_THz": 140.0, "log10_of_the_rate_per_second": {"r²SCAN": -1.8, "HSE06": -2.4, "DD-PBE0": -2.9, "HISS": -3.9, "HSE06, relaxed": -2.4}, "range_in_decades": 2.1, "H's_rate_over_D's": 2.8}, "250 °C": {"prefactor_THz": 69.0, "log10_of_the_rate_per_second": {"r²SCAN": 2.4, "HSE06": 2.0, "DD-PBE0": 1.7, "HISS": 0.9, "HSE06, relaxed": 2.1}, "range_in_decades": 1.5, "H's_rate_over_D's": 1.9}, "400 °C": {"prefactor_THz": 53.0, "log10_of_the_rate_per_second": {"r²SCAN": 4.9, "HSE06": 4.5, "DD-PBE0": 4.3, "HISS": 3.7, "HSE06, relaxed": 4.6}, "range_in_decades": 1.2, "H's_rate_over_D's": 1.7}}}, {"hop": "from H on metal to a hydroxyl", "saddles_on_the_way": 1, "H_moves_Å": [2.36], "film's_change": {"furthest_move": "In by 0.40 Å"}, "saddle": {"its_unstable_mode_moves_most": "H", "hydrogen": [{"nearest_O_Å": 1.373, "next_O_Å": 2.43, "between_those_O_Å": 2.89, "nearest_O's_metals": "Ga at 1.86 Å (4 O), In at 2.14 Å (6 O), In at 2.35 Å (6 O)", "its_metals": "Ga at 1.79 Å (3 O), Ga at 2.13 Å (4 O), Ga at 2.17 Å (4 O)", "Bader_charge_e": 0.03}], "atoms_within_3.5_Å_of_the_moving_H_xyz": "H 0.00 0.00 0.00; O 0.85 -1.00 -0.40; Ga -1.64 0.35 0.62; Ga 0.85 0.03 -1.95; Ga 0.35 2.12 0.27; O -1.61 -1.50 1.03; O 1.58 1.31 1.40; O 1.33 1.72 -1.48; O -1.34 0.50 2.48; In 2.61 -0.61 1.10; O -0.76 -0.24 -2.83; In -0.03 -2.95 -0.27; O 1.36 -1.74 2.36; O -3.28 0.69 -0.19", "imaginary_wavenumber_cm⁻¹": 1226}, "end": {"hydrogen_is": "a hydroxyl", "hydrogen": [{"nearest_O_Å": 1.008, "next_O_Å": 1.73, "between_those_O_Å": 2.68, "nearest_O's_metals": "Ga at 1.92 Å (4 O), In at 2.19 Å (5 O), In at 2.50 Å (6 O)", "Bader_charge_e": 0.63}], "trapped_electrons": {"of_the_highest_filled_level": "Ga with 3 O has 20% (and gains 0.65 e), Ga with 3 O has 18% (and gains 0.57 e)", "closest_of_those_metals": "Ga–Ga at 2.45 Å, against 3.05 in the perfect film"}}, "end_over_the_start_eV": {"r²SCAN": 0.42, "HSE06": 0.3, "DD-PBE0": 0.32, "HISS": 0.35, "HSE06, relaxed": 0.29}, "barrier_eV": {"r²SCAN": 1.37, "HSE06": 1.44, "DD-PBE0": 1.51, "HISS": 1.69, "HSE06, relaxed": 1.44}, "barrier's_range_across_methods": {"eV": 0.33, "percent_of_their_mean": 22}, "zero-point_change_eV": -0.09, "rates": {"100 °C": {"prefactor_THz": 340.0, "log10_of_the_rate_per_second": {"r²SCAN": -4.0, "HSE06": -4.9, "DD-PBE0": -5.9, "HISS": -8.4, "HSE06, relaxed": -4.9}, "range_in_decades": 4.4, "H's_rate_over_D's": 3.8}, "250 °C": {"prefactor_THz": 110.0, "log10_of_the_rate_per_second": {"r²SCAN": 0.8, "HSE06": 0.1, "DD-PBE0": -0.6, "HISS": -2.3, "HSE06, relaxed": 0.1}, "range_in_decades": 3.1, "H's_rate_over_D's": 2.2}, "400 °C": {"prefactor_THz": 68.0, "log10_of_the_rate_per_second": {"r²SCAN": 3.6, "HSE06": 3.0, "DD-PBE0": 2.5, "HISS": 1.1, "HSE06, relaxed": 3.0}, "range_in_decades": 2.4, "H's_rate_over_D's": 1.8}}}, {"hop": "H moves among the metals", "saddles_on_the_way": 3, "H_moves_Å": [2.62], "film's_change": {"furthest_move": "O by 2.34 Å", "move_over_0.5_Å": "3 O and 1 Ga", "bonds_broken": "1 In–O and 2 Ga–O", "bonds_made": "3 Ga–O"}, "saddle": {"its_unstable_mode_moves_most": "O", "hydrogen": [{"nearest_O_Å": 2.466, "its_metals": "Ga at 1.73 Å (3 O), In at 1.93 Å (5 O)", "Bader_charge_e": -0.44}], "moving_O's_metals": "Ga at 1.79 Å (3 O), Ga at 1.84 Å (5 O)", "atoms_within_3.5_Å_of_the_moving_O_xyz": "O 0.00 0.00 0.00; Ga -0.01 -0.01 1.79; Ga 0.01 -1.35 -1.25; H -1.21 1.25 1.75; O 1.63 -0.58 -1.98; O -1.43 -0.42 -2.37; Ga -2.48 0.54 -1.22; O 0.56 -1.78 2.18; O 0.17 -2.97 -0.11; Ga 2.95 -0.22 -0.74; O -3.15 -0.53 0.09; O -2.13 2.31 -0.93", "imaginary_wavenumber_cm⁻¹": 106}, "end": {"hydrogen_is": "H on metal", "hydrogen": [{"nearest_O_Å": 2.606, "its_metals": "Ga at 1.64 Å (3 O), In at 2.03 Å (5 O)", "Bader_charge_e": -0.45}]}, "end_over_the_start_eV": {"r²SCAN": 0.85, "HSE06": 0.87, "DD-PBE0": 0.9, "HISS": 1.01, "HSE06, relaxed": 0.85}, "barrier_eV": {"r²SCAN": 1.39, "HSE06": 1.41, "DD-PBE0": 1.45, "HISS": 1.59, "HSE06, relaxed": 1.42}, "barrier's_range_across_methods": {"eV": 0.2, "percent_of_their_mean": 14}, "zero-point_change_eV": -0.04, "rates": {"100 °C": {"prefactor_THz": 6.3, "log10_of_the_rate_per_second": {"r²SCAN": -6.0, "HSE06": -6.3, "DD-PBE0": -6.8, "HISS": -8.6, "HSE06, relaxed": -6.4}, "range_in_decades": 2.7, "H's_rate_over_D's": 1.2}, "250 °C": {"prefactor_THz": 4.8, "log10_of_the_rate_per_second": {"r²SCAN": -0.7, "HSE06": -0.9, "DD-PBE0": -1.3, "HISS": -2.6, "HSE06, relaxed": -1.0}, "range_in_decades": 1.9, "H's_rate_over_D's": 1.1}, "400 °C": {"prefactor_THz": 4.2, "log10_of_the_rate_per_second": {"r²SCAN": 2.2, "HSE06": 2.0, "DD-PBE0": 1.8, "HISS": 0.7, "HSE06, relaxed": 2.0}, "range_in_decades": 1.5, "H's_rate_over_D's": 1.1}}}]}], "note_on_the_runs": "A run of rough relaxations has up to four, with the time of all and the steps of the longest.", "run_times": ["rough r²SCAN relaxations of a search, in our DFT code, 9 runs (180 atoms): 517 to 3,182 s each on 4 vCPUs (AMD EPYC, Intel Xeon).", "rough r²SCAN bands, with their saddles and descents, in our DFT code, 15 runs (180 atoms): 274 to 2,419 s each on 8 vCPUs (AMD EPYC, Intel Xeon).", "rough r²SCAN bands, with their saddles and descents, in our DFT code, 16 runs (180 atoms): 348 to 8,389 s each on 4 vCPUs (AMD EPYC, Intel Xeon).", "r²SCAN saddle search and single point, in our DFT code, 3 runs (180 atoms): 243 to 985 s each on 8 vCPUs (AMD EPYC, Intel Xeon).", "single points in HSE06, DD-PBE0, HISS, with the search for lower states, in our DFT code, 6 runs (180 atoms): 40 to 56 s each on one H100.", "HSE06 saddle search and single point, in our DFT code, 3 runs (180 atoms): 27 to 31 s each on one H100.", "r²SCAN relaxation and single point, in our DFT code, 3 runs (180 atoms): 187 to 424 s each on 8 vCPUs (AMD EPYC, Intel Xeon).", "HSE06 relaxation and single point, in our DFT code, 3 runs (180 atoms): 25 to 30 s each on one H100.", "the whole cell's rough r²SCAN force constants, by finite differences, in our DFT code, 4 runs (180 atoms): 227 to 243 s each on one H100."]}